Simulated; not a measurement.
{"series": "Local modes of Al_Zr–C_O in monoclinic ZrO₂, by charge", "what_changes": "the charge", "about": "These values are gathered from the members' own records, and the series may have further members that aren't given here. A pair of members is compared in the methods that have both. The methods disagree on it if two put it in opposite orders, each by more than any stated margin, and it's otherwise too close to tell if one is within that margin. Signs are counted likewise. A percentage is null where the mean size is within the margin. Agreement between methods doesn't show that they're right.", "quantities": [{"quantity": "the harmonic wavenumber of the highest local vibrational mode of the defect's light atoms and their neighbours, in cm⁻¹", "methods_and_checks": ["Plane-wave PAW DFT in VASP, by finite displacements, in cells of 64 to 224 sites. Each method relaxes the defect itself, on one fixed lattice. A mode counts as local only outside the host's phonon bands, so a defect with none may still vibrate faster than one whose mode lies in a gap between them. Another method's value is for the mode that is highest in r²SCAN, though it may not be that method's own highest. It's r²SCAN's value times their ratio, which may be from a smaller cell or fewer k-points. A small v is a vacancy. For modes of heavier atoms, r²SCAN passed a check against 45 measured lines in semiconductors, with none in an oxide. It found no mode for one. Its harmonic values of the rest were 2.0% off on average and 9% at worst, and its changes between defects in one host were 8% off, with the right sign in 269 of the 270 that were over 3%. HSE06 was about 2% off, and PBEsol and RPBE 3 to 4% too low."], "members": [{"member": "+1", "note": "In r²SCAN it lies 22% above the host's phonon bands. The light atom with the largest share is C (68%), which is nearest to O at 1.43 Å and O at 1.49 Å.", "r²SCAN": 987.0, "HSE06": 1016.0, "PBEsol": 981.0, "RPBE": 969.0}, {"member": "+2", "note": "In r²SCAN it lies 48% above the host's phonon bands. The light atom with the largest share is C (62%), which is nearest to O at 1.34 Å and O at 1.39 Å.", "r²SCAN": 1193.0, "HSE06": 1233.0, "PBEsol": 1192.0, "RPBE": 1181.0}, {"member": "+3", "note": "In r²SCAN it lies 83% above the host's phonon bands. The light atom with the largest share is C (61%), which is nearest to O at 1.27 Å and O at 1.31 Å.", "r²SCAN": 1474.0, "HSE06": 1525.0, "PBEsol": 1446.0, "RPBE": 1447.0}], "agreement": {"margin": 10.0, "all methods": {"on_each_member's_sign": {"agree": 3, "disagree": 0}, "on_each_pair's_order": {"agree": 3, "disagree": 0}}, "HSE06 against r²SCAN": {"on_each_member's_sign": {"agree": 3, "disagree": 0}, "on_each_pair's_order": {"agree": 3, "disagree": 0}, "mean_difference": 40.0, "mean_absolute_difference_as_percent_of_the_mean_size": 3.3, "mean_absolute_difference_in_changes_between_members_as_percent_of_their_mean_size": 4.5}, "PBEsol against r²SCAN": {"on_each_member's_sign": {"agree": 3, "disagree": 0}, "on_each_pair's_order": {"agree": 3, "disagree": 0}, "mean_difference": -11.7, "mean_absolute_difference_as_percent_of_the_mean_size": 1.0, "mean_absolute_difference_in_changes_between_members_as_percent_of_their_mean_size": 5.5}, "RPBE against r²SCAN": {"on_each_member's_sign": {"agree": 3, "disagree": 0}, "on_each_pair's_order": {"agree": 3, "disagree": 0}, "mean_difference": -19.0, "mean_absolute_difference_as_percent_of_the_mean_size": 1.6, "mean_absolute_difference_in_changes_between_members_as_percent_of_their_mean_size": 3.1}}}]}